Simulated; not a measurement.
{"property": "local vibrational modes of a defect", "host": "bixbyite In₂O₃", "formula": "In2O3", "defect": "Al on a site of In paired with N on a site of O", "symbol": "Al_In–N_O", "charge": "+2", "space_group_of_the_host": "Ia-3", "series": ["Local modes of N on a site of O paired with another defect, in bixbyite In₂O₃", "Local modes of Al_In–N_O in bixbyite In₂O₃, by charge", "Local modes of Al_In–N_O(+2) across hosts"], "method": "Every value is calculated by DFT, and not measured, in the plane-wave PAW program VASP 6.6.1, and is in the meta-GGA r²SCAN unless it's under another method's name. The cell has 80 sites, on the lattice of r²SCAN in our DFT code, with one mean-value k-point, a cutoff of 500 eV and the PAW files Al, In_d, N_GW_new and O_GW_new. Its charge has a uniform background, and its forces no correction for that. Each run began with a rough one in PBEsol, from neutral atoms, whose mismatch in charge can set off a BRMIX warning there. The form and spin that it starts from were the lowest at this charge in HSE06, in a search of many sites, shapes and spins in our DFT code, on an earlier build, in which this charge is stable for some Fermi levels. That leaves out states whose carrier spreads into the host's bands. Such a search misses a lower form in about 4% of cases. r²SCAN relaxed that start, and moved each light atom (N#2 and Al#1) by ±0.02 Å along three axes. The other force constants began as the perfect supercell's in r²SCAN, with guessed springs for new bonds. Those that a local mode needs were then calculated, by further moves along it, until at least 95% of it lay along calculated moves. That analysis is by our own code. To compare methods, the screened hybrid HSE06 and the GGAs PBEsol and RPBE were each set to relax the defect in that cell, and to move it there along the highest of those modes, up to three (only the highest of a degenerate set), allowing for a small change in their shape. All keep that one lattice. Each method's own would change its values. There is no dispersion term, spin–orbit coupling, temperature or zero-point expansion of the lattice.", "lab_check": "For modes of heavier atoms, r²SCAN passed a check against 45 measured lines in semiconductors, with none in an oxide. It found no mode for one. Its harmonic values of the rest were 2.0% off on average and 9% at worst, and its changes between defects in one host were 8% off, with the right sign in 269 of the 270 that were over 3%. HSE06 was about 2% off, and PBEsol and RPBE 3 to 4% too low. Over both H and heavier atoms, 45 isotope shifts were 4.6% off. Most of the measured lines were read in abstracts, reviews and tables, and no mode in a gap of the host's bands was among them.", "known_error": "In 95 defects in oxides, nitrides and other crystals with wide gaps, a cell of about twice this size changed local modes by 0.5% on average and 2.6% at most, but for one that relaxed otherwise. A 2×2×2 k-mesh changed those of about 120 defects by 0.2% on average and 3% at most. Harder PAW files at 950 eV changed 115 defects' modes by 0.5% on average and 7% at most. Moving every atom changed three defects' by at most 0.2%. A mode near a band's edge can count as local in one cell and not in another, and one can be missed if it's weakly localised, above all in a gap, or if it lies mostly on a displaced neighbour. Under 1,000 cm⁻¹ HSE06's values, which come from its forces, are now and then rough. ", "definitions": "A local mode here lies outside the perfect crystal's phonon bands (over 1% above their top, or in a gap and 2.5% clear of them), and has at least 30% of its kinetic energy on the light atoms and their neighbours. The defect's other atoms may have modes of their own, which are given apart, and only where they were calculated and lie over 2% above the bands. The point group is that of the atoms within about 3 Å of the defect, to 0.05 Å. Modes that it makes degenerate are given as one, at their mean, since the cell's shape and its k-points can split them, and can lower the point group too. Wavenumbers are harmonic unless they're called anharmonic, and are for each element's commonest isotope. Whether a mode shows in infrared absorption or Raman scattering isn't calculated. A light atom's force constants and own wavenumbers are with every other atom held, along its three principal axes, and aren't lines of a spectrum. Its quartiles are those of the wavenumbers among which its kinetic energy along that axis is shared once all atoms move. Inside the host's bands these are rough, since they rest mostly on the perfect crystal's force constants, and are no sharp lines. A small v is a vacancy.", "notes": ["The perfect host's force constants were calculated with the PAW file In_d_GW in place of In_d."], "structure_in_r²SCAN": {"shape": "One Al lies 0.43 Å from a 6-fold site of In, with 4 O at 1.85 to 1.96 Å and 1 N at 1.90 Å. One N lies between the sites, with 1 O at 1.38 Å, 1 Al at 1.90 Å and 1 In at 2.50 Å. A 4-fold site of O is empty, 2.42 Å from the Al and 1.14 Å from the N. Those two atoms are 1.90 Å apart.", "point_group": "C1", "atoms_Å": {"Al#1": "0.000 0.000 0.000", "N#2": "1.869 0.042 -0.351", "O#3": "2.226 -0.769 0.709", "O#4": "-0.683 1.309 -1.117", "O#5": "-0.648 -1.330 1.140", "O#6": "-0.292 1.214 1.475", "O#7": "-0.334 -1.288 -1.439", "In#8": "3.269 -0.133 -2.414", "In#9": "-1.782 -0.058 -2.526", "In#10": "-1.758 -2.571 -0.300"}, "largest_force_left_eV/Å": 0.009}, "electrons_in_r²SCAN": {"net_spin_μB": 1, "moments_in_the_atoms'_spheres_μB": {"N#2": 0.52, "O#3": 0.18}, "least_gap_within_one_spin_at_the_k_point_eV": 1.5, "energies_of_other_net_spins_above_it_unrelaxed_eV": {"3 μB": 1.98}}, "top_of_the_host's_phonon_bands_in_r²SCAN": "628 cm⁻¹, from the force constants of a perfect cell of 160 sites. Those lack the long-range field of the longest longitudinal optical waves, which may lie higher, or in a gap. Without that field a gap among the optical bands can also close, and a mode in it then isn't listed.", "local_modes": [{"r²SCAN_wavenumber_cm⁻¹": 1024, "degeneracy": 1, "lies": "63% above the host's phonon bands", "motion": "It mainly stretches O#3–N#2.", "shares_of_its_kinetic_energy": {"N#2": 0.52, "O#3": 0.47}, "moves_for_a_longest_of_1": {"Al#1": "0.03 0.02 -0.04", "N#2": "-0.38 0.58 -0.72", "O#3": "0.32 -0.53 0.64"}, "changes_of_bonds_with_those_moves": {"N#2–O#3": 1.88, "Al#1–N#2": -0.26, "N#2–In#8": -0.35}, "direction_of_N#2's_move": "14° from a ⟨111⟩ direction", "isotopes_in_r²SCAN": [{"change": "¹⁵N in place of ¹⁴N at N#2", "wavenumber_cm⁻¹": 1007, "shift_cm⁻¹": -17.8}, {"change": "¹⁸O in place of ¹⁶O at O#3", "wavenumber_cm⁻¹": 997, "shift_cm⁻¹": -27.2}], "by_method_cm⁻¹": {"r²SCAN": 1024, "HSE06": 1118, "PBEsol": 1054, "RPBE": 1007}, "methods'_range_as_%_of_their_mean": 10.5}, {"r²SCAN_wavenumber_cm⁻¹": 682, "degeneracy": 1, "lies": "9% above the host's phonon bands", "motion": "It's shared by Al#1 and N#2.", "shares_of_its_kinetic_energy": {"N#2": 0.53, "Al#1": 0.36}, "moves_for_a_longest_of_1": {"Al#1": "-0.57 -0.05 0.14", "N#2": "0.95 0.07 -0.31", "O#3": "0.00 -0.05 0.15", "O#4": "0.10 0.00 -0.04", "O#5": "0.11 0.06 -0.07", "O#6": "0.08 0.04 0.02", "O#7": "0.06 -0.04 -0.05"}, "changes_of_bonds_with_those_moves": {"N#2–O#3": 0.18, "Al#1–N#2": 1.58, "N#2–In#8": -0.78, "Al#1–O#4": -0.11, "Al#1–O#5": -0.44, "Al#1–O#6": -0.14}, "direction_of_N#2's_move": "19° from a ⟨100⟩ direction", "isotopes_in_r²SCAN": [{"change": "¹⁵N in place of ¹⁴N at N#2", "wavenumber_cm⁻¹": 670, "shift_cm⁻¹": -11.8}], "by_method_cm⁻¹": {"r²SCAN": 682, "HSE06": 685, "PBEsol": 664, "RPBE": 669}, "methods'_range_as_%_of_their_mean": 3.1}, {"r²SCAN_wavenumber_cm⁻¹": 277, "degeneracy": 1, "lies": "in the gap between the host's phonon bands, from 259 to 290 cm⁻¹", "shares_of_its_kinetic_energy": {"Al#1": 0.16, "In#9": 0.11, "N#2": 0.09, "O#4": 0.08, "In#10": 0.07, "O#6": 0.04, "O#3": 0.03, "O#7": 0.03}, "moves_for_a_longest_of_1": {"Al#1": "-0.90 -0.12 -0.23", "N#2": "-0.92 -0.33 -0.22", "O#3": "0.10 0.56 0.01", "O#4": "-0.77 -0.22 -0.35", "O#5": "-0.31 0.11 0.13", "O#6": "-0.37 0.21 -0.48", "O#7": "-0.39 -0.27 0.16", "In#8": "0.11 -0.05 0.02", "In#9": "0.24 -0.03 0.29", "In#10": "0.19 0.22 -0.05"}, "changes_of_bonds_with_those_moves": {"N#2–In#8": 0.36, "Al#1–O#5": -0.14, "Al#1–O#7": -0.27}, "isotopes_in_r²SCAN": [{"change": "¹⁵N in place of ¹⁴N at N#2", "wavenumber_cm⁻¹": 276, "shift_cm⁻¹": -0.9}], "by_method_cm⁻¹": {"r²SCAN": 277, "HSE06": 279, "PBEsol": 269, "RPBE": 273}, "methods'_range_as_%_of_their_mean": 3.8}], "modes_above_the_bands_on_the_defect's_other_atoms": [{"r²SCAN_wavenumber_cm⁻¹": 647, "atom_with_the_largest_share": "O (40%), 5.1 Å from the nearest light atom, with In at 2.07 Å, In at 2.17 Å, In at 2.20 Å and In at 2.25 Å"}], "light_atoms_in_r²SCAN": [{"atom": "N#2", "neighbours_Å": {"O#3": 1.382, "Al#1": 1.902, "In#8": 2.499}, "principal_axes": [{"axis": "-0.50 0.55 -0.67", "force_constant_eV/Å²": 30.1, "own_wavenumber_cm⁻¹": 764, "quartiles_cm⁻¹": [220, 1020, 1020]}, {"axis": "0.85 0.19 -0.48", "force_constant_eV/Å²": 15.8, "own_wavenumber_cm⁻¹": 554, "quartiles_cm⁻¹": [280, 680, 680]}, {"axis": "0.14 0.81 0.57", "force_constant_eV/Å²": 4.24, "own_wavenumber_cm⁻¹": 287, "quartiles_cm⁻¹": [210, 230, 350]}]}, {"atom": "Al#1", "neighbours_Å": {"O#4": 1.851, "O#5": 1.868, "N#2": 1.902, "O#6": 1.933, "O#7": 1.96}, "principal_axes": [{"axis": "-0.78 -0.37 0.50", "force_constant_eV/Å²": 23.7, "own_wavenumber_cm⁻¹": 488, "quartiles_cm⁻¹": [290, 410, 680]}, {"axis": "0.61 -0.65 0.47", "force_constant_eV/Å²": 21.0, "own_wavenumber_cm⁻¹": 460, "quartiles_cm⁻¹": [300, 400, 600]}, {"axis": "0.15 0.67 0.73", "force_constant_eV/Å²": 11.8, "own_wavenumber_cm⁻¹": 346, "quartiles_cm⁻¹": [290, 330, 380]}]}], "bonds_by_method_Å": {"N#2–O#3": {"r²SCAN": 1.382, "HSE06": 1.358, "PBEsol": 1.362, "RPBE": 1.386}, "mean from Al#1 to O#4 and O#5": {"r²SCAN": 1.86, "HSE06": 1.857, "PBEsol": 1.868, "RPBE": 1.875}}, "host_crystal": {"primitive_cell_Å": ["5.0785 5.0785 5.0785", "5.0785 -5.0785 -5.0785", "-5.0785 5.0785 -5.0785"], "supercell_matrices": {"80 sites": [[1, 0, 1], [0, 1, 1], [-1, -1, 0]]}}, "run_times": ["r²SCAN relaxation, force constants and local modes, in VASP, in the small cell (80 atoms): 9,223 s on 32 vCPUs (Intel Xeon).", "HSE06 relaxation and displacements, in VASP, in the small cell (80 atoms): 8,067 s on 32 vCPUs (Intel Xeon).", "PBEsol relaxation and displacements, in VASP, in the small cell (80 atoms): 1,349 s on 16 vCPUs (AMD EPYC).", "RPBE relaxation and displacements, in VASP, in the small cell (80 atoms): 1,197 s on 16 vCPUs (Intel Xeon).", "r²SCAN single point at another spin, in VASP, in the small cell (80 atoms): 278 s on 16 vCPUs (AMD EPYC)."]}